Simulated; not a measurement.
{"title": "Ordered monolayers of R–OH (R = octyl) on bare Ru(0001)", "method": "Plane-wave PAW DFT in VASP 6.6.1, at 0 K with no vibrations. rev-vdW-DF2 relaxed the structures, and r²SCAN+rVV10, optB88-vdW and BEEF-vdW are single points on those. The three vdW-DFs use VASP's recommended PAW datasets at 500 eV, and r²SCAN+rVV10 harder ones at 600 eV. The single points have real-space projectors, a dipole correction and on a metal a finer mesh of k-points than the relaxations. Smearing is Gaussian, of 0.15 eV on a metal and otherwise 0.03, and energies are extrapolated to none. At each density, rigid molecules with extended chains were packed from random starts, the learned potential PET-MAD-S with D3 relaxed and varied the best of those, and DFT relaxed the lowest few. The free molecule is the lowest of up to four conformers, with its chain extended.", "known_errors": "This kind of calculation missed our marks against measured monolayers, each of which was compared at its measured density, or else at the one with the lowest energy per molecule. For 33 layers the change of work function was off by 0.5 to 0.6 eV (69 to 87%, by the functional), mostly too negative, which is about as poor as guessing one value. Only 8 of those were measured from a clean face, and there rev-vdW-DF2 was off by 0.4 eV (56%). The tilts of 22 were off by 23° (109%), mostly too large. The thicknesses of 13 were off by 18%, and the densities of 18 by 19%, both mostly too small. The energies are unchecked. A second, harder search of 55 random layers found a packing over 0.1 eV lower for 3 of them, by up to 0.3 eV (16%). It moved their changes of work function, which depend strongly on the packing, by about 0.14 eV (12%) on average, and by up to 1.6 eV. Finer k-points moved 16 layers' energies by at most 0.02 eV (0.3% on average). The layer is a perfect crystal with at most three molecules in its cell, on a flat face. So small a cell can space the heads unevenly, which overstates a layer's crowding. A real layer has disordered chains, domains and pinholes, and may rebuild the face, as thiolates do on Cu, Ag and Au by binding adatoms. The search started from the stated form of the head, with acidic protons free to move, so another form may be lower. No barrier to forming the layer, or to its falling apart, was calculated. The energies leave out the entropy that a gas loses on binding, and any solvent, so they don't by themselves say which density forms. ", "face": {"name": "bare Ru(0001)", "made": "The slab was cut from the bulk crystal, with 4 atomic layers. The lowest 2 are held at the bulk's places. It keeps the lattice constants of r²SCAN+rVV10, and was relaxed again in each layer's own cell."}, "molecule": {"formula": "C₈H₁₈O", "smiles": "OCCCCCCCC", "R": "octyl"}, "equation": "R–OH → RO* + ½ H₂", "notation": "* marks what is on the face, and a negative energy is downhill from the clean face and the gas. A tilt is from the face's normal, and the thickness runs from the clean face's highest atom to each molecule's highest, both other than H, and is averaged over the cell's molecules. The change of work function is that of the vacuum level over the face, against that under the slab.", "layers": [{"molecules_per_nm²": 5.29, "area_per_molecule_Å²": 18.9, "molecules_in_the_cell": 1, "k_points": "10×10", "energy_of_the_equation_per_molecule_eV": {"rev-vdW-DF2": -1.31, "r²SCAN+rVV10": -1.38, "optB88-vdW": -1.6, "BEEF-vdW": -0.81}, "energy_per_area_in_rev-vdW-DF2_eV_per_nm²": -6.9, "change_of_work_function_eV": {"rev-vdW-DF2": -2.2, "r²SCAN+rVV10": -2.14, "optB88-vdW": -2.16, "BEEF-vdW": -2.02}, "work_function_of_the_clean_slab_eV": {"rev-vdW-DF2": 5.34, "r²SCAN+rVV10": 5.17, "optB88-vdW": 5.32, "BEEF-vdW": 5.23}, "tilt_of_each_tail_degrees": [26], "thickness_Å": 10.8, "gauche_bonds_within_the_cell's_tails": 0, "each_molecule's_bonds_to_the_face_Å": ["O–Ru 2.17, O–Ru 2.17, O–Ru 2.22"], "packings_relaxed_with_the_potential": 51, "DFT's_other_packings_above_it_eV_per_molecule": [0.05, 0.38]}, {"molecules_per_nm²": 4.54, "area_per_molecule_Å²": 22.0, "molecules_in_the_cell": 2, "k_points": "5×9", "energy_of_the_equation_per_molecule_eV": {"rev-vdW-DF2": -1.35, "r²SCAN+rVV10": -1.46, "optB88-vdW": -1.64, "BEEF-vdW": -0.88}, "energy_per_area_in_rev-vdW-DF2_eV_per_nm²": -6.1, "change_of_work_function_eV": {"rev-vdW-DF2": -1.71, "r²SCAN+rVV10": -1.67, "optB88-vdW": -1.66, "BEEF-vdW": -1.53}, "work_function_of_the_clean_slab_eV": {"rev-vdW-DF2": 5.34, "r²SCAN+rVV10": 5.16, "optB88-vdW": 5.32, "BEEF-vdW": 5.23}, "tilt_of_each_tail_degrees": [41, 37], "thickness_Å": 9.7, "gauche_bonds_within_the_cell's_tails": 0, "each_molecule's_bonds_to_the_face_Å": ["O–Ru 2.15, O–Ru 2.18, O–Ru 2.23", "O–Ru 2.11, O–Ru 2.20"], "packings_relaxed_with_the_potential": 80, "DFT's_other_packings_above_it_eV_per_molecule": [0.0, 0.08]}, {"molecules_per_nm²": 3.97, "area_per_molecule_Å²": 25.2, "molecules_in_the_cell": 1, "k_points": "9×9", "energy_of_the_equation_per_molecule_eV": {"rev-vdW-DF2": -1.3, "r²SCAN+rVV10": -1.39, "optB88-vdW": -1.58, "BEEF-vdW": -0.92}, "energy_per_area_in_rev-vdW-DF2_eV_per_nm²": -5.2, "change_of_work_function_eV": {"rev-vdW-DF2": -1.92, "r²SCAN+rVV10": -1.89, "optB88-vdW": -1.89, "BEEF-vdW": -1.76}, "work_function_of_the_clean_slab_eV": {"rev-vdW-DF2": 5.34, "r²SCAN+rVV10": 5.16, "optB88-vdW": 5.32, "BEEF-vdW": 5.23}, "tilt_of_each_tail_degrees": [45], "thickness_Å": 9.0, "gauche_bonds_within_the_cell's_tails": 0, "each_molecule's_bonds_to_the_face_Å": ["O–Ru 2.16, O–Ru 2.19, O–Ru 2.20"], "packings_relaxed_with_the_potential": 56, "DFT's_other_packings_above_it_eV_per_molecule": [0.03, 0.04]}], "between_the_densities": {"molecules_per_nm²_with_the_lowest_energy_per_molecule": {"rev-vdW-DF2": 4.54, "r²SCAN+rVV10": 4.54, "optB88-vdW": 4.54, "BEEF-vdW": 3.97}, "one_density_is_within_0.05_eV_of_the_lowest_in_every_method": true, "energy_of_each_added_molecule_eV": {"from 3.97 to 4.54 per nm²": {"rev-vdW-DF2": -1.7, "r²SCAN+rVV10": -1.9, "optB88-vdW": -2.0, "BEEF-vdW": -0.6}, "from 4.54 to 5.29 per nm²": {"rev-vdW-DF2": -1.0, "r²SCAN+rVV10": -1.0, "optB88-vdW": -1.4, "BEEF-vdW": -0.4}}, "note": "An added molecule's energy is a small difference between two layers, which magnifies their errors several times."}, "structure_of_one_layer": {"molecules_per_nm²": 4.54, "cell_Å": [[-9.44, 2.336, 0.0], [0.0, -4.671, 0.0], [0.0, 0.0, 36.0]], "atoms_Å": ["Ru -6.74 -0.78 1.00 held", "Ru -5.39 -1.56 3.13 held", "Ru -6.75 -0.79 5.26", "Ru -5.40 -1.52 7.32", "Ru -8.09 1.56 1.00 held", "Ru -6.74 0.78 3.13 held", "Ru -8.08 1.56 5.29", "Ru -6.73 0.77 7.36", "Ru -4.05 -0.78 1.00 held", "Ru -2.70 -1.56 3.13 held", "Ru -4.03 -0.78 5.26", "Ru -2.66 -1.61 7.36", "Ru -5.39 -3.11 1.00 held", "Ru -4.05 0.78 3.13 held", "Ru -5.39 -3.12 5.26", "Ru -4.07 0.75 7.32", "Ru -1.35 -0.78 1.00 held", "Ru 0.00 -1.56 3.13 held", "Ru -1.35 -0.77 5.28", "Ru 0.05 -1.54 7.32", "Ru -2.70 -3.11 1.00 held", "Ru -1.35 -3.89 3.13 held", "Ru -2.69 -3.11 5.27", "Ru -1.35 -3.85 7.39", "Ru 0.00 -3.11 1.00 held", "Ru -8.09 -1.56 3.13 held", "Ru 0.01 -3.12 5.27", "Ru -8.11 -1.56 7.34", "O -5.34 -0.07 8.89", "C -5.20 -0.37 10.29", "C -6.32 -1.27 10.78", "C -6.11 -1.71 12.23", "C -7.21 -2.64 12.75", "C -6.97 -3.09 14.19", "C -8.07 -3.99 14.76", "C -7.81 -4.43 16.20", "C -8.94 -5.27 16.78", "H -4.21 -0.87 10.42", "H -5.17 0.59 10.85", "H -6.37 -2.15 10.11", "H -7.28 -0.74 10.67", "H -6.04 -0.83 12.89", "H -5.13 -2.23 12.32", "H -8.19 -2.12 12.68", "H -7.29 -3.52 12.09", "H -6.00 -3.62 14.25", "H -6.87 -2.20 14.84", "H -9.04 -3.45 14.70", "H -8.19 -4.89 14.12", "H -6.86 -4.99 16.24", "H -7.66 -3.53 16.83", "H -9.89 -4.70 16.81", "H -9.12 -6.17 16.17", "H -8.72 -5.60 17.81", "O -2.07 -2.66 9.10", "C -1.19 -2.01 10.03", "C -0.84 -2.93 11.18", "C -2.07 -3.31 12.01", "C -1.74 -4.18 13.22", "C -2.97 -4.56 14.03", "C -2.67 -5.43 15.25", "C -3.92 -5.84 16.02", "C -3.62 -6.68 17.26", "H -0.23 -1.68 9.52", "H -1.69 -1.09 10.38", "H -0.10 -2.41 11.82", "H -0.34 -3.83 10.78", "H -2.79 -3.83 11.36", "H -2.58 -2.39 12.35", "H -1.21 -5.09 12.89", "H -1.02 -3.64 13.88", "H -3.50 -3.65 14.35", "H -3.68 -5.11 13.37", "H -2.12 -6.33 14.93", "H -1.98 -4.88 15.93", "H -4.48 -4.93 16.32", "H -4.59 -6.40 15.34", "H -3.06 -7.59 16.99", "H -3.02 -6.12 17.99", "H -4.55 -7.00 17.77"]}, "run_times": ["rev-vdW-DF2 relaxation of a molecule in VASP, with the learned potential PET-MAD-S choosing the steps, 2 runs (27 atoms): 233 to 370 s each on 32 vCPUs (AMD EPYC).", "single points of a molecule in VASP, in rev-vdW-DF2, optB88-vdW, BEEF-vdW (27 atoms): 374 s on 32 vCPUs (AMD EPYC).", "single points of a molecule in VASP, in r²SCAN+rVV10 (27 atoms): 314 s on 32 vCPUs (Intel Xeon).", "rev-vdW-DF2 relaxation of a molecule in VASP, with the learned potential PET-MAD-S choosing the steps (2 atoms): 160 s on 8 vCPUs (AMD EPYC).", "single points of a molecule in VASP, in rev-vdW-DF2, optB88-vdW, BEEF-vdW (2 atoms): 206 s on 8 vCPUs (AMD EPYC).", "single points of a molecule in VASP, in r²SCAN+rVV10 (2 atoms): 183 s on 8 vCPUs (AMD EPYC).", "search over packings with the learned potential PET-MAD-S and D3, 2 runs (38 to 42 atoms): 275 to 372 s each on 16 vCPUs (AMD EPYC).", "rev-vdW-DF2 relaxation in VASP, with the learned potential PET-MAD-S choosing the steps, 13 runs (12 to 42 atoms): 632 to 3,518 s each on 16 vCPUs (AMD EPYC, Intel Xeon).", "single points in VASP, in rev-vdW-DF2, optB88-vdW, BEEF-vdW, 7 runs (12 to 42 atoms): 2,338 to 4,227 s each on 16 vCPUs (AMD EPYC).", "single points in VASP, in r²SCAN+rVV10, 6 runs (12 to 80 atoms): 1,094 to 6,614 s each on 32 vCPUs (AMD EPYC, Intel Xeon).", "single points in VASP, in rev-vdW-DF2, with spin, 2 runs (38 to 42 atoms): 746 to 1,084 s each on 16 vCPUs (AMD EPYC).", "search over packings with the learned potential PET-MAD-S and D3 (80 atoms): 510 s on 32 vCPUs (AMD EPYC).", "rev-vdW-DF2 relaxation in VASP, with the learned potential PET-MAD-S choosing the steps, 3 runs (80 atoms): 2,519 to 7,343 s each on 32 vCPUs (AMD EPYC, Intel Xeon).", "single points in VASP, in rev-vdW-DF2, optB88-vdW, BEEF-vdW (80 atoms): 4,564 s on 32 vCPUs (Intel Xeon).", "single points in VASP, in rev-vdW-DF2, with spin (80 atoms): 1,664 s on 32 vCPUs (AMD EPYC)."]}